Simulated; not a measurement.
{"material": "P2₁/m Nb₂Se₃(10-1) on P2₁3 RuSi(100)", "family": "metals on semiconductors and insulators", "design": {"substrate": "RuSi", "film": "Nb2Se3", "fit": 1}, "method": "One abrupt interface between two stoichiometric slabs in vacuum, at 0 K, with the film strained to the substrate. Indices are on the axes of each space group's standard setting. Each crystal was relaxed beforehand in r²SCAN+rVV10 in VASP. The learned potential PET-MAD ranked its faces and endings, and with D3 chose the arrangement, and but for magnetic metals and some other magnets set the film's thinning and inner displacements and each slab's far face, which DFT holds as they are. r²SCAN+rVV10 in our DFT code (PAW, 480 eV, dipole correction) relaxed up to 6 Å on each side of the interface, and the same atoms of each slab alone, for up to three pairs of endings. The values are those of the pair with the highest work of separation less the cost of its two cuts, which is the potential's less what the bare slabs gain in DFT. Band edges are those of the unstrained bulk crystals in HSE06, plus any spin–orbit shift from r²SCAN in VASP, lined up by the atoms' potentials in each slab's middle, and followed to the interface along any field there.", "check_against_measurements": {"summary": "The barriers were compared with published measurements on 249 pairs, whatever face was measured and with a pair's two barriers related by its measured gap, and were 0.45 eV off for electrons and 0.53 for holes (root mean square), with the largest misses on wide gaps. Their differences between two substrates under one metal beat predicting none, though for electrons only narrowly without the gaps of over 5 eV, but those between two metals on one substrate didn't: they were 0.44 eV off against 0.38, though 70% of those measured at 0.2 eV or more had the right sign. The works were compared with those of 62 pairs, mostly from liquid drops on ceramics or glass and then raised by 28% (the median by which the solid metals' calculated surface energies exceed their liquids' measured surface tensions), and were 0.76 J/m² too high on average, most of all on nitrides, SiC and diamond, and their differences were worse than predicting none (1.04 against 0.54 J/m²). The dipole is unchecked. Where two metals' barriers were calculated to differ by 0.65 eV or more, the measured difference was typically a third of that, so a ranking of metals is the calculation's, and may not hold in real contacts. The 25 electron barriers that were calculated at 0.6 eV or less, with 1.5 eV or more for holes, were 0.5 eV too low on average. About a fifth of the library was added after this comparison: most of its magnets, ordered alloys and semimetals, every crystal of over 24 atoms, and those with Pr, Nd or a noble gas. Eleven electron barriers with those metals, seven of them Cr's, were then 0.77 eV off, or 0.43 without Cr on BN, which was 2.2 eV too low. Three more were stopped unfinished.", "properties": {"electron barrier": {"bar": "missed, with an error in a change of substrate of 0.63 eV, against a bar of 0.40 and 1.31 for predicting no change", "least_change_taken_as_resolved": "0.65 eV"}, "hole barrier": {"bar": "missed, with an error in a change of substrate of 0.80 eV, against a bar of 0.40 and 1.71 for predicting no change", "least_change_taken_as_resolved": "0.8 eV"}}, "failed": {"a barrier's change between two metals on one substrate": "an error of 0.44 eV, against a bar of 0.40 and 0.38 for predicting no change", "work of separation": "an error in a change of 1.04 J/m², against a bar of 0.45 and 0.54 for predicting no change"}}, "known_limit": "Against measurements of liquid metals on crystals with a gap, this method's works of separation did worse than predicting no change. They are those of ideal, clean faces, and can be many times the measured ones, above all on diamond, SiC and nitrides.", "warnings": ["Nothing tests how far the two crystals would react in time, or whether this interface could be grown. Other faces, endings or oxygen contents can give very different values."], "caution": "Some of these results are doubtful; see the notes after them.", "substrate": {"formula": "RuSi", "space_group": "P2_13", "lattice_lengths_A": [4.701, 4.701, 4.701], "face": "(100)", "cells_in_the_ending": 1, "outer_planes_before_relaxing": "RuSi, RuSi at 1.1 Å, RuSi at 2.4 Å", "on_the_relaxed_bare_face": "each element's outermost atom lies at a depth of 0.0 Å for Ru and 0.1 Å for Si", "hse06_gap_eV": 0.7, "r2scan_rvv10_gap_without_spin_orbit_coupling_eV": 0.3, "spin_orbit_coupling_included": true, "bare_ionisation_energy_eV": 4.97, "bare_electron_affinity_eV": 4.27}, "film": {"formula": "Nb2Se3", "space_group": "P2_1/m", "lattice_lengths_A": [6.554, 3.453, 9.237], "face": "(10-1)", "cells_in_the_ending": 1, "outer_planes_before_relaxing": "Se₂, NbSe at 0.6 Å, Nb₂ at 1.8 Å, NbSe at 3.1 Å", "on_the_relaxed_bare_face": "each element's outermost atom lies at a depth of 0.0 Å for Se and 1.0 Å for Nb", "note": "The lattice lengths are the unstrained crystal's, and the bare levels the strained film's.", "bare_work_function_eV": 4.85}, "fit": "2 cells of Nb₂Se₃(10-1) on 3 of RuSi(100), with [010] along [011], in 66.3 Å² and 160 atoms; the film is strained by +0.1% and −3.7% in the plane and +1.5% along its normal", "values": {"electron_barrier_eV": 0.45, "hole_barrier_eV": 0.25, "work_of_separation_J_per_m2": 1.26, "shortest_distance_across_A": 2.35, "interface_dipole_eV": 0.13}, "standard_errors": {"electron_barrier_eV": 0.2, "hole_barrier_eV": 0.2, "interface_dipole_eV": 0.2}, "definitions": {"electron_barrier_eV": "The substrate's conduction edge less the Fermi level.", "hole_barrier_eV": "The Fermi level less the substrate's valence edge.", "work_of_separation_J_per_m2": "The energy to part the interface into two relaxed slabs, with the film still strained.", "shortest_distance_across_A": "The shortest distance between an atom of the substrate and one of the film.", "interface_dipole_eV": "How far joining raises the film's levels against the substrate's, from where a common vacuum level puts them.", "standard_errors": "Rough allowances for tied endings, a field in a slab, charge in r²SCAN's bands or a semimetal's gap on the k-mesh. They aren't statistical, and leave out the method's own error."}, "search": ["the learned potential PET-MAD, with D3's dispersion, relaxed 32 placings, and has a work of separation of 1.54 J/m² for this one", "RuSi ends, before relaxing and in one cell of its face, in RuSi, RuSi at 1.1 Å, RuSi at 2.4 Å", "Nb₂Se₃ ends, before relaxing and in one cell of its face, in Se₂, NbSe at 0.6 Å, Nb₂ at 1.8 Å, NbSe at 3.1 Å"], "other_endings": [], "bonding": "shortest distance across 2.35 Å (Se–Ru, the film's atom first); contacts within 1.17 times their covalent radii and 0.7 Å of both atoms' shortest: Se–Ru 7.5 per nm² at 2.35–3.08 Å, Se–Si 1.5 per nm² at 2.62 Å, Nb–Si 1.5 per nm² at 2.80 Å", "structure": {"cell_A": [[4.701, 4.701, 0.0], [-9.402, 4.701, 0.0], [0.0, 0.0, 48.0]], "symbols": "Ru Si Si Ru Ru Si Si Ru Ru Si Si Ru Ru Si Si Ru Ru Si Si Ru Ru Si Si Ru Ru Si Si Ru Ru Si Si Ru Ru Si Si Ru Ru Si Si Ru Ru Si Si Ru Ru Si Si Ru Ru Si Si Ru Ru Si Si Ru Ru Si Si Ru Ru Si Si Ru Ru Si Si Ru Ru Si Si Ru Ru Si Si Ru Ru Si Si Ru Ru Si Si Ru Ru Si Si Ru Ru Si Si Ru Ru Si Si Ru Ru Si Si Ru Ru Si Si Ru Ru Si Si Ru Ru Si Si Ru Ru Si Si Ru Ru Si Si Ru Se Se Se Nb Nb Nb Nb Se Se Se Se Se Se Nb Nb Nb Nb Se Se Se Se Se Se Nb Nb Nb Nb Se Se Se Se Se Se Nb Nb Nb Nb Se Se Se", "substrate_atoms": 120, "positions_from_the_learned_potential_A": [[-4.21, 6.71, 7.29], [-1.82, 7.5, 7.32], [-4.28, 9.04, 8.02], [-1.85, 5.18, 8.17], [-2.86, 7.62, 9.5], [-0.42, 6.64, 9.51], [-2.75, 5.13, 10.38], [-5.25, 4.15, 10.52], [-4.15, 6.49, 11.74], [-1.93, 7.47, 11.89], [-4.29, 8.99, 12.71], [-1.79, 5.27, 12.87], [-2.92, 7.62, 14.09], [-0.41, 6.64, 14.24], [-2.76, 5.11, 15.06], [-5.27, 4.14, 15.22], [-4.14, 6.49, 16.44], [-1.94, 7.46, 16.59], [-4.29, 8.99, 17.42], [-1.79, 5.27, 17.57], [-2.92, 7.62, 18.79], [-0.41, 6.64, 18.94], [-2.76, 5.11, 19.77], [-5.27, 4.14, 19.92], [-4.14, 6.49, 21.14], [-1.94, 7.46, 21.29], [-4.29, 8.99, 22.12], [-1.79, 5.27, 22.27], [-2.92, 7.62, 23.49], [-0.41, 6.64, 23.64], [-2.78, 5.12, 24.45], [-5.25, 4.14, 24.61], [-4.16, 6.5, 25.85], [-1.96, 7.48, 25.97], [-4.31, 8.98, 26.86], [-1.85, 5.23, 26.81], [-2.85, 7.54, 28.21], [-0.47, 6.61, 28.3], [-2.87, 5.18, 28.93], [-5.35, 4.43, 29.19], [0.49, 2.01, 7.29], [-6.52, 7.5, 7.32], [0.42, 4.34, 8.02], [-6.55, 5.18, 8.17], [1.84, 2.91, 9.5], [-5.13, 6.64, 9.51], [-7.45, 5.13, 10.38], [-5.25, 8.85, 10.52], [0.55, 1.79, 11.74], [-6.64, 7.47, 11.89], [0.41, 4.29, 12.71], [-6.49, 5.27, 12.87], [1.79, 2.92, 14.09], [-5.11, 6.64, 14.24], [-7.46, 5.11, 15.06], [4.14, 4.14, 15.22], [0.56, 1.79, 16.44], [2.76, 2.76, 16.59], [0.41, 4.29, 17.42], [-6.49, 5.27, 17.57], [1.79, 2.92, 18.79], [-5.11, 6.64, 18.94], [-7.46, 5.11, 19.77], [4.14, 4.14, 19.92], [0.56, 1.79, 21.14], [2.76, 2.76, 21.29], [0.41, 4.29, 22.12], [-6.49, 5.27, 22.27], [1.79, 2.92, 23.49], [-5.11, 6.64, 23.64], [-7.47, 5.11, 24.45], [4.14, 4.15, 24.62], [0.56, 1.79, 25.82], [2.76, 2.78, 25.94], [0.43, 4.26, 26.78], [-6.55, 5.26, 26.84], [1.84, 2.85, 28.13], [-5.16, 6.73, 28.32], [-7.68, 5.24, 28.96], [4.13, 4.38, 29.26], [0.49, 6.71, 7.29], [-1.82, 2.8, 7.32], [-4.28, 4.34, 8.02], [2.85, 5.18, 8.17], [-2.86, 2.91, 9.5], [-0.42, 1.94, 9.51], [1.95, 5.13, 10.38], [-0.55, 4.15, 10.52], [0.55, 6.49, 11.74], [-1.93, 2.77, 11.89], [-4.29, 4.29, 12.71], [2.92, 5.27, 12.87], [-2.92, 2.92, 14.09], [-0.41, 1.94, 14.24], [1.94, 5.11, 15.06], [-0.56, 4.14, 15.22], [0.56, 6.49, 16.44], [-1.94, 2.76, 16.59], [-4.29, 4.29, 17.42], [2.92, 5.27, 17.57], [-2.92, 2.92, 18.79], [-0.41, 1.94, 18.94], [1.94, 5.11, 19.77], [-0.56, 4.14, 19.92], [0.56, 6.49, 21.14], [-1.94, 2.76, 21.29], [-4.29, 4.29, 22.12], [2.92, 5.27, 22.27], [-2.92, 2.92, 23.49], [-0.41, 1.94, 23.64], [1.94, 5.13, 24.46], [-0.55, 4.13, 24.59], [0.56, 6.5, 25.85], [-1.97, 2.82, 26.03], [-4.32, 4.27, 26.87], [2.9, 5.32, 26.9], [-2.98, 2.84, 28.33], [-0.41, 1.95, 28.44], [1.76, 5.13, 28.96], [-0.49, 4.24, 29.15], [-1.1, 7.2, 40.6], [-2.33, 1.38, 40.71], [-6.1, 7.5, 40.18], [-3.6, 7.34, 39.74], [-3.64, 2.69, 38.98], [1.61, 4.5, 38.83], [-5.52, 6.92, 37.66], [-2.97, 6.72, 37.4], [0.28, 5.82, 37.14], [3.64, 4.81, 36.98], [-5.44, 6.83, 34.71], [-4.42, 3.41, 34.77], [1.31, 4.81, 34.04], [3.85, 4.74, 33.97], [-3.32, 7.17, 32.96], [-0.36, 6.62, 32.84], [1.79, 4.2, 31.51], [-4.98, 8.68, 31.6], [-4.11, 5.45, 31.16], [-3.05, 2.2, 31.03], [-3.45, 4.84, 40.6], [0.02, 3.73, 40.71], [-8.45, 5.15, 40.18], [-5.95, 4.99, 39.74], [-1.29, 5.04, 38.98], [-0.74, 2.15, 38.83], [-7.87, 4.57, 37.66], [-5.32, 4.37, 37.4], [-2.07, 3.47, 37.14], [1.29, 2.46, 36.98], [-7.76, 4.44, 34.81], [-2.0, 5.78, 34.63], [-1.17, 2.52, 34.15], [1.32, 2.26, 33.96], [-5.77, 4.67, 33.0], [-2.91, 4.15, 32.93], [-0.47, 1.92, 31.68], [-7.34, 6.37, 31.58], [-1.7, 7.77, 31.03], [-0.79, 4.5, 31.45]], "relaxed_positions_A": [[-4.21, 6.71, 7.29], [-1.82, 7.5, 7.32], [-4.28, 9.04, 8.02], [-1.85, 5.18, 8.17], [-2.86, 7.62, 9.5], [-0.42, 6.64, 9.51], [-2.75, 5.13, 10.38], [-5.25, 4.15, 10.52], [-4.15, 6.49, 11.74], [-1.93, 7.47, 11.89], [-4.29, 8.99, 12.71], [-1.79, 5.27, 12.87], [-2.92, 7.62, 14.09], [-0.41, 6.64, 14.24], [-2.76, 5.11, 15.06], [-5.27, 4.14, 15.22], [-4.14, 6.49, 16.44], [-1.94, 7.46, 16.59], [-4.29, 8.99, 17.42], [-1.79, 5.27, 17.57], [-2.92, 7.62, 18.79], [-0.41, 6.64, 18.94], [-2.76, 5.11, 19.77], [-5.27, 4.14, 19.92], [-4.14, 6.49, 21.14], [-1.94, 7.46, 21.29], [-4.29, 8.99, 22.12], [-1.79, 5.27, 22.27], [-2.92, 7.62, 23.49], [-0.41, 6.64, 23.64], [-2.77, 5.11, 24.47], [-5.26, 4.12, 24.6], [-4.15, 6.47, 25.82], [-1.97, 7.49, 25.97], [-4.3, 9.0, 26.85], [-1.79, 5.27, 26.87], [-2.94, 7.52, 28.16], [-0.45, 6.66, 28.35], [-2.86, 5.19, 29.0], [-5.44, 4.31, 29.28], [0.49, 2.01, 7.29], [-6.52, 7.5, 7.32], [0.42, 4.34, 8.02], [-6.55, 5.18, 8.17], [1.84, 2.91, 9.5], [-5.13, 6.64, 9.51], [-7.45, 5.13, 10.38], [-5.25, 8.85, 10.52], [0.55, 1.79, 11.74], [-6.64, 7.47, 11.89], [0.41, 4.29, 12.71], [-6.49, 5.27, 12.87], [1.79, 2.92, 14.09], [-5.11, 6.64, 14.24], [-7.46, 5.11, 15.06], [4.14, 4.14, 15.22], [0.56, 1.79, 16.44], [2.76, 2.76, 16.59], [0.41, 4.29, 17.42], [-6.49, 5.27, 17.57], [1.79, 2.92, 18.79], [-5.11, 6.64, 18.94], [-7.46, 5.11, 19.77], [4.14, 4.14, 19.92], [0.56, 1.79, 21.14], [2.76, 2.76, 21.29], [0.41, 4.29, 22.12], [-6.49, 5.27, 22.27], [1.79, 2.92, 23.49], [-5.11, 6.64, 23.64], [-7.47, 5.11, 24.47], [4.13, 4.14, 24.62], [0.56, 1.79, 25.82], [2.75, 2.77, 25.98], [0.46, 4.27, 26.81], [-6.53, 5.25, 26.86], [1.83, 2.81, 28.16], [-5.18, 6.65, 28.4], [-7.68, 5.16, 28.98], [4.1, 4.36, 29.39], [0.49, 6.71, 7.29], [-1.82, 2.8, 7.32], [-4.28, 4.34, 8.02], [2.85, 5.18, 8.17], [-2.86, 2.91, 9.5], [-0.42, 1.94, 9.51], [1.95, 5.13, 10.38], [-0.55, 4.15, 10.52], [0.55, 6.49, 11.74], [-1.93, 2.77, 11.89], [-4.29, 4.29, 12.71], [2.92, 5.27, 12.87], [-2.92, 2.92, 14.09], [-0.41, 1.94, 14.24], [1.94, 5.11, 15.06], [-0.56, 4.14, 15.22], [0.56, 6.49, 16.44], [-1.94, 2.76, 16.59], [-4.29, 4.29, 17.42], [2.92, 5.27, 17.57], [-2.92, 2.92, 18.79], [-0.41, 1.94, 18.94], [1.94, 5.11, 19.77], [-0.56, 4.14, 19.92], [0.56, 6.49, 21.14], [-1.94, 2.76, 21.29], [-4.29, 4.29, 22.12], [2.92, 5.27, 22.27], [-2.92, 2.92, 23.49], [-0.41, 1.94, 23.64], [1.94, 5.12, 24.48], [-0.55, 4.13, 24.61], [0.56, 6.5, 25.84], [-1.95, 2.8, 26.03], [-4.32, 4.28, 26.86], [2.91, 5.3, 26.94], [-2.95, 2.89, 28.25], [-0.42, 1.93, 28.5], [1.79, 5.1, 29.03], [-0.48, 4.25, 29.2], [-1.07, 7.19, 40.8], [-2.3, 1.37, 40.91], [-6.07, 7.49, 40.38], [-3.57, 7.33, 39.94], [-3.61, 2.67, 39.18], [1.64, 4.49, 39.03], [-5.49, 6.91, 37.86], [-2.94, 6.71, 37.6], [0.31, 5.81, 37.34], [3.67, 4.8, 37.18], [-5.39, 6.81, 34.89], [-4.39, 3.42, 34.92], [1.35, 4.82, 34.22], [3.88, 4.64, 34.1], [-3.27, 7.23, 33.13], [-0.3, 6.57, 33.02], [1.8, 4.2, 31.68], [-4.93, 8.67, 31.71], [-4.05, 5.41, 31.32], [-3.01, 2.15, 31.23], [-3.42, 4.83, 40.8], [0.06, 3.72, 40.91], [-8.42, 5.14, 40.38], [-5.92, 4.98, 39.94], [-1.26, 5.03, 39.18], [-0.71, 2.14, 39.03], [-7.84, 4.56, 37.86], [-5.29, 4.36, 37.6], [-2.04, 3.46, 37.34], [1.32, 2.45, 37.18], [-7.72, 4.45, 34.98], [-1.99, 5.75, 34.78], [-1.08, 2.45, 34.34], [1.43, 2.29, 34.12], [-5.76, 4.66, 33.19], [-2.83, 4.06, 33.06], [-0.43, 1.96, 31.88], [-7.3, 6.36, 31.73], [-1.61, 7.78, 31.25], [-0.77, 4.5, 31.52]], "largest_force_eV_per_A": 0.065}, "notes_on_the_results": {"warnings": ["Alone, the slab of RuSi has states deep in its gap, as a face that isn't fully reconstructed does. Its bare levels, the dipole and the work may therefore be far from a real surface's, and so may the line-up where the crystals hardly bond.", "The Fermi level has reached r²SCAN's own valence band, whose carriers hold it back, so the barriers are less sure. The edges are read just behind the relaxed atoms."]}, "run_times": ["structure search with the learned potential PET-MAD and D3 (160 atoms): 281 s on 16 vCPUs (AMD EPYC).", "r²SCAN+rVV10 potentials and edges of a bulk crystal in our DFT code (8 atoms): 6 s on 16 vCPUs (AMD EPYC).", "HSE06 band edges of a bulk crystal in our DFT code (8 atoms): 9 s on 16 vCPUs (AMD EPYC).", "r²SCAN+rVV10 relaxation of a slab in our DFT code, 3 runs (40 to 160 atoms): 106 to 1,584 s each on 16 vCPUs (AMD EPYC, Intel Xeon).", "r²SCAN+rVV10 single point of a slab in our DFT code (160 atoms): 232 s on 60 vCPUs (AMD EPYC).", "r²SCAN+rVV10 single point of a slab in our DFT code, 2 runs (40 to 120 atoms): 51 to 243 s each on 16 vCPUs (AMD EPYC, Intel Xeon)."]}